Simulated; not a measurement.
{"formula": "CsRbPo5", "space_group": "Cm", "property": "Bader charges", "method": {"name": "r²SCAN+rVV10, with Bader's analysis of the density", "program": "our DFT code", "known_error": "In our tests on over 100 crystals, our DFT code's and VASP's mean charges of an element differed by 0.01 e in the median, and by about 0.3 e at most, in perchlorates, where our DFT code's match a calculation with all the electrons."}, "notes": ["Sites are numbered by element in the order of the structure's list, and are given only where an element's atoms differ by 0.05 e or more.", "A Bader charge is not an oxidation state: in a salt it's usually smaller, and in an alloy it also counts how the atoms share the space.", "Our own script averages the atoms' charges, and gives any maximum of the density on a bond between two like atoms of a non-metal or metalloid to those atoms.", "Electrons between the atoms, as in an electride, count as an atom's unless the density has a maximum there.", "The values leave out spin–orbit coupling.", "The remaining notes are on the crystal's structure and ground state.", "Nearly all the compounds of Po from which the hull is built are copies of like elements' compounds, so a missing competing phase is likelier than usual."], "caution": "The crystal's structure or ground state is in some doubt; see the notes after the results.", "structure": {"cell": {"a": 11.999, "b": 9.44, "c": 6.129, "beta": 119.06}, "sites": [["Cs", "2a", 0, 0, 0], ["Rb", "2a", 0.3724, 0, 0.7295], ["Po", "2a", 0.6861, 0, 0.3635], ["Po", "4b", 0.0886, 0.2566, 0.5902], ["Po", "4b", 0.2888, 0.2528, 0.1528]], "relaxed_in": "r²SCAN+rVV10", "starting_structure": "a guess, made by putting other elements into another crystal's structure, with its cell estimated from like compounds, by learned potentials and a fit to DFT's volumes"}, "values": {"mean_charges_e": {"Cs": 0.73, "Rb": 0.78, "Po": -0.3}, "charges_of_unlike_sites_e": {"Po1": 0.05, "Po2": -0.39, "Po3": -0.4}, "mean_basin_volumes_Å3": {"Cs": 38.9, "Rb": 30.9, "Po": 46.7}}, "ground_state": {"method": "r²SCAN+rVV10", "program": "our DFT code", "energy_above_hull_meV_per_atom": 2, "magnetic_order": "none"}, "notes_on_the_results": {"notes": ["The remaining notes are on the crystal's structure and ground state.", "The ground state's bands, in r²SCAN+rVV10, touch or overlap only slightly, and that functional can close a real gap.", "Spin–orbit coupling takes the ground state's density of states at the Fermi level from 0.05 to 0.08 per eV per atom."]}, "run_times": {"this_property": ["Our DFT code, r²SCAN+rVV10 single point with Bader charges (7 atoms, 320 k-points): 40 s on 16 vCPUs (Intel Xeon)."]}}